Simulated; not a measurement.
{"title": "H dissolved in TaB₂, between its sites and at its vacancies", "series": ["H in conducting borides, oxides and phosphides, at vacancies", "H in conducting borides, oxides and phosphides, between the sites", "Light impurities in TaB₂, at B vacancies", "Light impurities in TaB₂, at Ta vacancies", "Light impurities in TaB₂, between the sites"], "method": "Plane-wave PAW DFT in VASP 6.6.1, in a neutral periodic cell of the ideal crystal, of fixed size, with no spin–orbit coupling. The supercells have no spin, though PBEsol tested the guest's main structures for a moment. The learned potentials PET-OMat-S 1.0 and PET-MAD-S 1.6 proposed structures and shaped the optimiser's steps, and give none of the values. r²SCAN relaxed them with quicker settings: a coarse 2×2×2 k-mesh, a smearing of 0.2 eV, a cutoff of 400 eV, and softer PAW datasets, some with fewer semicore shells. Those also gave the guest's force constants, by central differences with the host held still. Its final energies are single points at 500 eV, with the recommended or harder datasets, on a 5×5×5 mesh in the coarse mesh's density (Harris's energy), extrapolated from a smearing of 0.1 eV to none. For those each structure was given any symmetry that it had within 0.1 Å, and stretched to those datasets' lattice, which was relaxed at 800 eV. r²SCAN+rVV10, PBEsol and RPBE gave single points at those structures on the coarse mesh, stretched to each one's own lattice (for r²SCAN+rVV10 only to first order, by the pressure), and take r²SCAN's correction for the mesh and its force constants. Each relaxed its own gases and elements.", "search": "Each potential relaxed the guest from starts all over the crystal and within 2.8 Å of each vacancy, and shook the lowest forms. Forms with a neighbour of another element in the vacancy, and the guest at that neighbour's site, were also sought. r²SCAN screened the unlike low ones by single points, and relaxed the likeliest. A lower form can be missed, and the guest meets no other defect or guest. Twenty random cases were searched again, harder and from another seed but with the same potentials. They gave no lower interstitial, and one trap that was 0.04 eV lower. ", "definitions": "A solution energy is that of putting one guest atom in the crystal, in the lowest form found, and is positive where that costs energy. It's static unless it has the zero-point energies, of the guest and the gas alone. At a vacancy the guest may take the empty site or lie beside it, and the removed atom joins its own pure element (α-rhombohedral B; body-centred cubic Ta), so those energies are lower in a crystal that is poor in that element, and the sites are not for one equilibrium. A binding energy is that gained when an interstitial guest meets a vacancy that is already there. A solubility is the guests per host atom in equilibrium with 1 bar of each named gas, for an ideal gas and guests that don't meet. Above about −2 it only says how far the guest's activity must fall for the solution to be dilute, and any compound that the guest forms with the host would cap it. Values at a temperature count the guest's own harmonic vibrations and its equivalent places, but not the host's vibrations, expansion, melting or changes of phase, which can be worth a decade or two. A relaxation volume is the defect's swelling of the crystal at a fixed shape: the rise in the cell's pressure times its volume, over the bulk modulus for an even scaling of the perfect crystal. A free crystal's can differ much where the crystal is anisotropic or its atoms shift under pressure, and a small one even in sign. The strain energy is roughly what the even swelling would release, and hasn't been taken off.", "known_errors": "We found no sound measurement for this sort of guest and host, so these values are unchecked. In tests, a still finer mesh moved solution and binding energies by up to 0.07 eV (6%) in eight cases, harder datasets at 600 eV by up to 0.04 eV (1%) in six, and a self-consistent density moved five solution energies by up to 0.03 eV (1%). Seventeen metals' vacancies were within 3% of a second program's. The fine mesh's own correction can be 0.6 eV (20 to 60%), so the other methods, which borrow it, aren't wholly independent. The cell's size wasn't tested. Relaxation volumes come from the coarse mesh, and were up to 12% off for five interstitials, and probably about 20% for copper's vacancy, though one doubtful test gave 50%.", "doubts": ["Some of these results are doubtful; see the notes after them."], "host": {"name": "TaB₂", "structure": "AlB₂ type", "space_group": "P6/mmm (191)", "r²SCAN lattice constants, Å": [3.094, 3.093, 3.309], "r²SCAN bulk modulus, under a uniform stretch with no relaxation, GPa": 317, "supercell": "192 sites, about 12 Å or more from their images", "formation energy, eV per atom": {"r²SCAN": -0.67, "r²SCAN+rVV10": -0.68, "PBEsol": -0.71, "RPBE": -0.63}, "r²SCAN mean Bader charges, e": {"Ta": 1.48, "B": -0.74}}, "forms": {"as an interstitial": {"solution energy, eV": {"from H₂ gas": {"static": {"r²SCAN": 2.68, "r²SCAN+rVV10": 2.65, "PBEsol": 2.42, "RPBE": 2.67}, "with zero-point energies": {"r²SCAN": 2.77, "r²SCAN+rVV10": 2.73, "PBEsol": 2.51, "RPBE": 2.76}}}, "agreement": "r²SCAN, r²SCAN+rVV10, PBEsol and RPBE put the static solution energy from H₂ gas from 2.42 to 2.68 eV, a spread of 10% of r²SCAN's value.", "log₁₀ of the solubility in this form": {"under H₂": {"100 °C": {"r²SCAN": -40.3, "r²SCAN+rVV10": -39.8, "PBEsol": -36.8, "RPBE": -40.2}, "400 °C": {"r²SCAN": -23.9, "r²SCAN+rVV10": -23.6, "PBEsol": -22.0, "RPBE": -23.9}, "800 °C": {"r²SCAN": -16.3, "r²SCAN+rVV10": -16.2, "PBEsol": -15.1, "RPBE": -16.3}}}, "r²SCAN's lowest form": {"form": "The guest lies 1.65 Å from the nearest site, which is one of B.", "guest's nearest atoms' distances, Å": {"B": [1.78, 1.78], "Ta": [1.82, 1.82, 1.82]}, "guest's Bader charge, e": -0.45, "guest's Bader volume, Å³": 2.9, "quanta of the guest's vibrations, meV": [57, 190, 190], "relaxation volume, Å³": 2.9, "strain energy of the fixed cell, eV": 0.0, "atoms around the guest (x y z from it, Å)": "B 0.00 0.00 1.78; B 0.00 0.00 -1.78; Ta -1.57 -0.91 0.00; Ta 0.00 1.82 0.00; Ta 1.57 -0.91 0.00; B 1.55 0.89 1.67; B 0.00 -1.79 1.67; B -1.55 0.89 1.67; B 1.55 0.89 -1.67; B 0.00 -1.79 -1.67; B -1.55 0.89 -1.67"}}, "at the B vacancy": {"lone vacancy's formation energy, eV": {"r²SCAN": -0.62, "r²SCAN+rVV10": -0.57, "PBEsol": -0.35, "RPBE": -0.53}, "solution energy, with the making of the vacancy, eV": {"from H₂ gas": {"static": {"r²SCAN": 0.47, "r²SCAN+rVV10": 0.47, "PBEsol": 0.48, "RPBE": 0.63}, "with zero-point energies": {"r²SCAN": 0.55, "r²SCAN+rVV10": 0.55, "PBEsol": 0.56, "RPBE": 0.7}}}, "binding energy, eV": {"static": {"r²SCAN": 1.59, "r²SCAN+rVV10": 1.6, "PBEsol": 1.59, "RPBE": 1.52}, "with zero-point energies": {"r²SCAN": 1.6, "r²SCAN+rVV10": 1.61, "PBEsol": 1.6, "RPBE": 1.53}}, "agreement": "r²SCAN, r²SCAN+rVV10, PBEsol and RPBE put the static binding energy from 1.52 to 1.60 eV, a spread of 5% of r²SCAN's value.", "log₁₀ of the vacancies per host atom that would trap half of the guests": {"100 °C": {"r²SCAN": -22.0, "r²SCAN+rVV10": -22.2, "PBEsol": -22.0, "RPBE": -21.1}, "400 °C": {"r²SCAN": -12.4, "r²SCAN+rVV10": -12.4, "PBEsol": -12.4, "RPBE": -11.8}, "800 °C": {"r²SCAN": -7.9, "r²SCAN+rVV10": -7.9, "PBEsol": -7.9, "RPBE": -7.5}}, "in r²SCAN": {"form": "The guest lies 0.91 Å from the nearest site, which is one of B. Site with no atom of its own within 0.7 Å: B (0.9 Å from the guest).", "guest's nearest atoms' distances, Å": {"Ta": [1.9, 1.9, 1.9], "B": [2.05, 2.05, 2.05, 2.43]}, "guest's Bader charge, e": -0.4, "guest's Bader volume, Å³": 3.4, "quanta of the guest's vibrations, meV": [118, 148, 148], "relaxation volume, Å³": -0.6, "strain energy of the fixed cell, eV": 0.0, "atoms around the guest (x y z from it, Å)": "Ta 0.00 1.77 0.69; Ta 1.54 -0.89 0.69; Ta -1.54 -0.89 0.69; B 0.00 -1.82 -0.95; B -1.58 0.91 -0.95; B 1.58 0.91 -0.95; B 0.00 0.00 2.43; B 0.00 -1.77 2.38; B -1.54 0.89 2.38; B 1.54 0.89 2.38; Ta 0.00 1.78 -2.53; Ta 1.54 -0.89 -2.53; Ta -1.54 -0.89 -2.53; B 1.54 -2.69 -0.92; B -1.56 2.68 -0.92; B -1.54 -2.69 -0.92; B -3.10 0.01 -0.92; B 1.56 2.68 -0.92; B 3.10 0.01 -0.92"}}, "at the Ta vacancy": {"lone vacancy's formation energy, eV": {"r²SCAN": 0.06, "r²SCAN+rVV10": 0.21, "PBEsol": 0.67, "RPBE": 0.1}, "solution energy, with the making of the vacancy, eV": {"from H₂ gas": {"static": {"r²SCAN": 1.64, "r²SCAN+rVV10": 1.75, "PBEsol": 1.94, "RPBE": 1.71}, "with zero-point energies": {"r²SCAN": 1.71, "r²SCAN+rVV10": 1.81, "PBEsol": 2.01, "RPBE": 1.77}}}, "binding energy, eV": {"static": {"r²SCAN": 1.1, "r²SCAN+rVV10": 1.11, "PBEsol": 1.15, "RPBE": 1.07}, "with zero-point energies": {"r²SCAN": 1.12, "r²SCAN+rVV10": 1.13, "PBEsol": 1.17, "RPBE": 1.09}}, "agreement": "r²SCAN, r²SCAN+rVV10, PBEsol and RPBE put the static binding energy from 1.07 to 1.15 eV, a spread of 7% of r²SCAN's value.", "log₁₀ of the vacancies per host atom that would trap half of the guests": {"100 °C": {"r²SCAN": -16.3, "r²SCAN+rVV10": -16.4, "PBEsol": -17.0, "RPBE": -15.9}, "400 °C": {"r²SCAN": -9.5, "r²SCAN+rVV10": -9.6, "PBEsol": -9.9, "RPBE": -9.3}, "800 °C": {"r²SCAN": -6.4, "r²SCAN+rVV10": -6.5, "PBEsol": -6.7, "RPBE": -6.3}}, "in r²SCAN": {"form": "The guest lies 1.41 Å from the nearest site, which is one of B. Site with no atom of its own within 0.7 Å: Ta (1.5 Å from the guest).", "guest's nearest atoms' distances, Å": {"B": [1.35]}, "guest's Bader charge, e": -0.34, "guest's Bader volume, Å³": 3.9, "quanta of the guest's vibrations, meV": [102, 118, 176], "relaxation volume, Å³": -3.0, "strain energy of the fixed cell, eV": 0.01, "atoms around the guest (x y z from it, Å)": "B 0.00 0.29 1.32; B 0.00 0.31 -1.95; Ta -1.56 1.22 -0.30; Ta 1.56 1.22 -0.30; B -1.56 -0.58 1.37; B 1.56 -0.58 1.37; B -1.53 -0.57 -1.91; B 1.53 -0.57 -1.91; B 0.00 2.12 1.37; B 0.00 2.11 -1.94; B -1.52 -2.33 1.32; B 1.52 -2.33 1.32; Ta 0.00 -1.45 3.01; B -1.52 -2.32 -1.90; B 1.52 -2.32 -1.90; B -3.09 0.33 1.37; B 3.09 0.33 1.37; Ta -3.08 -1.44 -0.29; Ta 3.08 -1.44 -0.29; B 0.00 -3.20 1.31"}}}, "notes_on_the_results": {"doubts": ["In r²SCAN, vacancies of all its elements, in the crystal's own proportions, cost only -1.06 eV each. So the real crystal is probably full of them, and the ideal one may describe it poorly."]}, "run_times": ["a perfect crystal, relaxed in r²SCAN in VASP, 4 runs (1 to 12 atoms): 60 to 417 s each on 32 vCPUs (AMD EPYC, Intel Xeon).", "a perfect crystal, relaxed in PBEsol in VASP, 3 runs (1 to 12 atoms): 65 to 209 s each on 32 vCPUs (AMD EPYC, Intel Xeon).", "a perfect crystal, relaxed in RPBE in VASP, 3 runs (1 to 12 atoms): 53 to 324 s each on 32 vCPUs (AMD EPYC).", "a perfect crystal, relaxed in r²SCAN+rVV10 in VASP, 3 runs (1 to 12 atoms): 73 to 400 s each on 32 vCPUs (AMD EPYC, Intel Xeon).", "a reference gas, relaxed in r²SCAN in VASP, with its vibrations (2 atoms): 197 s on 16 vCPUs (AMD EPYC).", "a reference gas, relaxed in PBEsol in VASP, with its vibrations (2 atoms): 195 s on 16 vCPUs (AMD EPYC).", "a reference gas, relaxed in RPBE in VASP, with its vibrations (2 atoms): 90 s on 16 vCPUs (AMD EPYC).", "a reference gas, relaxed in r²SCAN+rVV10 in VASP, with its vibrations (2 atoms): 550 s on 16 vCPUs (AMD EPYC).", "single points in r²SCAN and r²SCAN+rVV10 in VASP, with Bader charges by critic2, and r²SCAN's levels on the fine mesh, 8 runs (191 to 193 atoms): 3,002 to 6,668 s each on 32 vCPUs (AMD EPYC, Intel Xeon).", "a PBEsol single point in VASP, on the coarse mesh, 8 runs (191 to 193 atoms): 658 to 1,216 s each on 16 vCPUs (AMD EPYC, Intel Xeon).", "a RPBE single point in VASP, on the coarse mesh, 8 runs (191 to 193 atoms): 768 to 1,730 s each on 16 vCPUs (AMD EPYC, Intel Xeon).", "a search for forms and paths with the learned potential PET-OMat-S 1.0, which only proposes structures (193 atoms): 943 s on 8 vCPUs (AMD EPYC).", "a search for forms and paths with the learned potential PET-MAD-S 1.6, which only proposes structures (193 atoms): 3,381 s on 8 vCPUs (Intel Xeon).", "the choice of the next runs, with any further paths from the learned potential PET-OMat-S 1.0, 4 runs: 2 s each on 4 vCPUs (AMD EPYC, Intel Xeon).", "a r²SCAN single point in VASP, to screen a proposed structure, 21 runs (192 to 193 atoms): 581 to 1,536 s each on 16 vCPUs (AMD EPYC, Intel Xeon).", "a r²SCAN relaxation in VASP, with the guest's force constants, 7 runs (192 to 193 atoms): 1,760 to 4,062 s each on 32 vCPUs (AMD EPYC, Intel Xeon).", "a r²SCAN search for a saddle in VASP, with the guest's force constants and a descent to its ends, 2 runs (193 atoms): 3,964 to 5,377 s each on 32 vCPUs (AMD EPYC, Intel Xeon).", "PBEsol single points in VASP, with and without spin, 4 runs (192 to 193 atoms): 2,109 to 2,864 s each on 16 vCPUs (AMD EPYC, Intel Xeon).", "a search for single sites' forms with the learned potential PET-MAD-S 1.6, which only proposes structures, 2 runs (191 atoms): 774 to 860 s each on 4 vCPUs (AMD EPYC).", "a search for single sites' forms with the learned potential PET-OMat-S 1.0, which only proposes structures, 2 runs (191 atoms): 615 to 716 s each on 4 vCPUs (AMD EPYC).", "a r²SCAN relaxation in VASP, 2 runs (191 atoms): 984 to 1,693 s each on 32 vCPUs (AMD EPYC, Intel Xeon).", "a search for the guest's forms at a vacancy with the learned potential PET-OMat-S 1.0, which only proposes structures, 4 runs (192 atoms): 216 to 315 s each on 8 vCPUs (AMD EPYC, Intel Xeon).", "a search for the guest's forms at a vacancy with the learned potential PET-MAD-S 1.6, which only proposes structures, 2 runs (192 atoms): 363 to 405 s each on 8 vCPUs (AMD EPYC, Intel Xeon)."]}